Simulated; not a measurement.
{"formula": "K2CaAtO6", "space_group": "Fm-3m", "property": "magnetic ground state among collinear orders", "method": {"name": "r²SCAN", "program": "dft", "known_error": "On oxides and halides that come out as metals without a U in our tests, it told rightly whether a magnet has a net moment or is an antiferromagnet in 25 of 44, and gave moments to 32 of 38 that have no magnetic order."}, "notes": ["The moments are spins alone, and a site's is that within a sphere whose radius is about 0.4 of its atom's shortest bond.", "The values with spin–orbit coupling rest on a further run, with no atom moved and the spins started along c. All the others leave it out.", "Nearly all the compounds of At from which the hull is built are copies of like elements' compounds, so a missing competing phase is likelier than usual.", "Spin–orbit coupling, left out unless a result names it, is strong in At. In our r²SCAN tests it raised four astatides' formation energies by 0.2 eV per At atom, lowered KAtF₄'s by as much, and narrowed the astatides' gaps by up to 0.9 eV.", "Without a U, r²SCAN can turn an insulating oxide or halide with moments into a metal.", "r²SCAN can give a metal moments that are too large, or that the real one lacks, and can choose the wrong order."], "caution": "Some of these results are doubtful; see the notes after them.", "structure": {"cell": {"a": 8.538}, "sites": [["K", "8c", 0.25, 0.25, 0.25], ["Ca", "4a", 0, 0, 0], ["At", "4b", 0.5, 0.5, 0.5], ["O", "24e", 0.2684, 0, 0]], "relaxed_in": "r²SCAN", "starting_structure": "a guess, made by putting other elements into another crystal's structure, with its cell estimated from like compounds, by learned potentials and a fit to DFT's volumes"}, "values": {"magnetic_order": "ferromagnetic", "kind_of_order_is_decided_in_this_method": false, "net_moment_μB_per_formula_unit": 1.0, "magnetisation_T": 0.075, "site_moments_μB": {"O": 0.16}, "spin_polarisation_at_fermi_level_percent": -100, "whole_band_gap_of_the_insulating_spin_eV": 1.88, "with_spin_orbit": {"sizes_of_spin_moments_μB": {"O": 0.16}, "net_spin_moment_μB_per_formula_unit": 1.0}, "without_it_on_the_same_k_points": {"sizes_of_spin_moments_μB": {"O": 0.16}, "net_spin_moment_μB_per_formula_unit": 1.0}, "list_of_orders": [{"order": "parallel spins", "energy_meV_per_magnetic_atom": 0}, {"order": "weak moments (0.1 μB on O)", "energy_meV_per_magnetic_atom": 7.2}, {"order": "no moments", "energy_meV_per_magnetic_atom": 10.7}]}, "ground_state": {"method": "r²SCAN", "program": "dft", "energy_above_hull_meV_per_atom": 74}, "notes_on_the_results": {"notes": ["A rougher run with slight opposed spins ended close enough in energy to parallel spins that those may not be the lowest, so the kind of order isn't decided.", "By their coarse meshes of k-points, the list's energies can be several meV off.", "The polarisation is averaged over about 0.1 eV, and is negative since it favours the minority spin.", "This is the lowest state found from 12 collinear starts. The list's distances and energies, per O, are from rougher runs with fewer k-points, on the structure relaxed from parallel spins. With the full k-points, and relaxed only where that promised a gain, the best other state, which has no moments, lies 10.3 meV per O higher. One rougher run, whose opposed spins are slight within the atomic spheres, ended 4.9 meV per O above parallel spins, and isn't counted among the other states. So parallel spins may lead by less or not at all.", "It is a half-metal, with its gap in the majority spin."]}}